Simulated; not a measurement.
{"series": "Thermal ALD from Ni(iPr-dad)2 and Al(CH3)3 and then H2", "what_changes": "the film or its face", "about": "These values are gathered from the members' own records, and the series may have further members that aren't given here. A pair of members is compared in the methods that have both. The methods disagree on it if two put it in opposite orders, each by more than any stated margin, and it's otherwise too close to tell if one is within that margin. Signs are counted likewise. A percentage is null where the mean size is within the margin. Agreement between methods doesn't show that they're right.", "quantities": [{"quantity": "the lowest temperature at which one dose of the precursor by itself leaves a C atom a nm² in broken ligands, in K", "methods_and_checks": ["Our own mean-field simulations of thermal ALD on one face of the film, every 25 °C from 50 to 650 °C, with rate constants from plane-wave DFT: rev-vdW-DF2's structures and vibrations, and each functional's single points. Doses are 10 Pa of the precursor for 2 s and 100 Pa of each co-reactant for 10 s. optB88-vdW is close kin to rev-vdW-DF2, and RPBE has no dispersion, which can give a molecule a false barrier to landing. The model has only the film's own surface and buries free carbon only where a quantity says so, so it can miss the decomposition that ends a real window. It assumes that by-products never return, so that an uphill cycle can run, that a dose of Si or B limits itself, and that just one layer of a compound film can react in a cycle, and mixes freely. It also assumes that H and a co-reactant's own species don't crowd the precursor's, though in DFT's layers they do. Many windows rest on that, so a note gives rev-vdW-DF2's value with shared crowding where it differs. Each cycle has its own list of steps, whose choice can change a carbon-bearing precursor's growth hundreds of times, and decide whether there is any. A full layer can jam, since a step's products need their whole size in it, which can give a false lack of growth. Growth can be very sensitive to those sizes: making one residue 7% smaller cut one cycle's a hundredfold, and giving fragments that differ only in H their own sizes, in place of one, moved some onsets by over 200 K, in several functionals alike. Growth counts as the film's where it's near its composition, the precursor doesn't go on depositing with its residues, and no one foreign solid stays favoured, with over one atom a nm² of its foreign elements on the face, through all the doses (in unlimited growth, the precursor's) of the last cycle, or of most of the last ones where they swing. One usually is after some dose, so a real film may be impure. Growth doesn't count as self-limited where a longer dose of the precursor, or of a co-reactant with Al or Zn, was found to raise the deposit steeply, to several layers. All four functionals put every checked deposition from a halide, a carbonyl or RuO4 too far uphill, by about half of its enthalpy's mean size, so a lack of growth, or etching, may be false even where they agree. This model missed our pass mark against published processes (70% of each outcome right, and temperatures within 50 K, better than guessing their median and 75% in order). So did an earlier version, whose cases guided its changes. It ran at its own doses, on flat faces, and is fitted to no case, but wasn't built blind to any. Growth counted, self-limited or not, at any temperature that the paper tried, unless one foreign solid stayed favoured. The figures are rev-vdW-DF2's. Its new cases are too few for a pass. Of 6 processes that grew the metal, it grew it in 3, but all of those are just old cases with one more dose. In 6 that grew an oxide or a nitride, it grew no metal, but nothing else either. For 7 precursors, its temperatures of decomposition were a mean 219 K from the published ones (42% of the absolute temperature; +162 K with its sign), or 120 K (23%; +40 K) if their carbon can become graphite, against 85 K for guessing their median. Many of the published ones are only upper bounds, and one is disputed. On the old cases, which are no test of the changes, it grew the metal in 19 of the 24 that did (RPBE in 4, and rev-vdW-DF2 in 2 if every adsorbate crowds every other), and wrongly in 3 of the 11 that didn't. It was off by 78 K (16%; +58 K) in 18 lowest reported temperatures of growth, against 47 K for guessing, and by 267 K (50%; +255 K) in 8 of decomposition, or 126 K (24%; +37 K) with graphite, against 86 K. Temperatures outside 50 to 650 °C count as those ends, and without graphite 9 of the 15 precursors didn't decompose below 650 °C. Most of the processes that grew the metal burn the ligands of Ru, Rh or Ir, and none confirms the model's growth from a chloride, or of a silicide or an aluminide. The model also missed our pass mark on published processes for Co, Cu, Ni, Pt, W and four nitrides, with no silicide or aluminide among them. They were listed beforehand, but the model was then changed after runs on closely related cycles, and a few weren't calculated. In rev-vdW-DF2 it grew the metal in 13 of 15 that did (7 if every adsorbate crowds every other, and 4 in RPBE), though two of those were only a Cu precursor's own decomposition. The count stayed at 13 until more of nitrogen's steps were added, which made it 14, but that came after these results had been seen, so the gain is no test. It grew the metal in just 2 of 12 more that had been set aside as poorer tests. It grew a conducting nitride in 2 of 10 that did, and only from 450 °C. Of 28 that gave an oxide, another nitride or nothing, it wrongly grew the conductor in 11 (4 with that crowding), and nothing in 14. With O₂ or O₃ as the only co-reactant, all 12 processes of Co, Cu, Ni and W really gave oxides, but it gave the metal in 7. It was off by a mean 122 K (23% of the absolute temperature; +89 K with its sign) in 11 lowest reported temperatures of growth, most of all on the nitrides, against 79 K for guessing their median. In 11 temperatures of decomposition, many only bounds and none on Cu or Ni, it was off by 264 K (51%; +264 K), or 135 K (26%; +84 K) with graphite, against 66 K. Those figures count as 650 °C the 2 that didn't grow below that, and the 7 that didn't decompose (1 with graphite)."], "members": [{"member": "NiAl(100)", "note": "None up to 923 K in RPBE. Perhaps lower in rev-vdW-DF2, r²SCAN+rVV10 and optB88-vdW. The precursor's carbon has no sink in the model's main runs, so any that stays shuts the face, and limits the growth by assumption. A lack of deposition by the precursor alone, or a window's upper end, is therefore no sign that it's stable. In the other limit, if its carbon can also become graphite with no barrier, which may be too easy, the precursor alone still stops up to 650 °C in rev-vdW-DF2. Other residues, or fragments that don't reach bare C, can still shut the face, so that is no sign of stability either.", "rev-vdW-DF2": 323.0, "r²SCAN+rVV10": 323.0, "optB88-vdW": 323.0}, {"member": "NiAl(110)", "note": "None up to 923 K in RPBE. Perhaps lower in rev-vdW-DF2, r²SCAN+rVV10 and optB88-vdW. The precursor's carbon has no sink in the model's main runs, so any that stays shuts the face, and limits the growth by assumption. A lack of deposition by the precursor alone, or a window's upper end, is therefore no sign that it's stable. In the other limit, if its carbon can also become graphite with no barrier, which may be too easy, the precursor alone first goes on depositing at 500 °C in rev-vdW-DF2. Only bare C atoms and chains become graphite, so any other fragments can jam the face, and delay that by over 100 K.", "rev-vdW-DF2": 323.0, "r²SCAN+rVV10": 323.0, "optB88-vdW": 323.0}, {"member": "Ni₂Al₃(10-11)", "note": "None up to 923 K in RPBE. Perhaps lower in optB88-vdW. As the precursor lands, a ligand already lets go of much of its hold on the metal, so its binding includes that, and its first barriers aren't those of the whole molecule. Whether a search finds such a form is partly chance, and can make similar precursors' binding differ by over 2 eV. The precursor's carbon has no sink in the model's main runs, so any that stays shuts the face, and limits the growth by assumption. A lack of deposition by the precursor alone, or a window's upper end, is therefore no sign that it's stable. In the other limit, if its carbon can also become graphite with no barrier, which may be too easy, the precursor alone still stops up to 650 °C in rev-vdW-DF2. Other residues, or fragments that don't reach bare C, can still shut the face, so that is no sign of stability either. Near or below the simulated amounts of C*, DFT's layers rebuild the face or react, so their saturation is unsure, and a real face may go on reacting.", "rev-vdW-DF2": 348.0, "r²SCAN+rVV10": 348.0, "optB88-vdW": 323.0}], "agreement": {"margin": 25.0, "all methods": {"on_each_member's_sign": {"agree": 3, "disagree": 0}, "on_each_pair's_order": {"agree": 0, "disagree": 0, "too_close_to_tell": 3}}, "r²SCAN+rVV10 against rev-vdW-DF2": {"on_each_member's_sign": {"agree": 3, "disagree": 0}, "on_each_pair's_order": {"agree": 0, "disagree": 0, "too_close_to_tell": 3}, "mean_difference": 0.0, "mean_absolute_difference_as_percent_of_the_mean_size": 0.0, "mean_absolute_difference_in_changes_between_members_as_percent_of_their_mean_size": null}, "optB88-vdW against rev-vdW-DF2": {"on_each_member's_sign": {"agree": 3, "disagree": 0}, "on_each_pair's_order": {"agree": 0, "disagree": 0, "too_close_to_tell": 3}, "mean_difference": -8.33, "mean_absolute_difference_as_percent_of_the_mean_size": 2.5, "mean_absolute_difference_in_changes_between_members_as_percent_of_their_mean_size": null}}}, {"quantity": "the width of the film's window of self-limited growth up to 400 °C, in K (25 for each temperature in it)", "methods_and_checks": ["Our own mean-field simulations of thermal ALD on one face of the film, every 25 °C from 50 to 650 °C, with rate constants from plane-wave DFT: rev-vdW-DF2's structures and vibrations, and each functional's single points. Doses are 10 Pa of the precursor for 2 s and 100 Pa of each co-reactant for 10 s. optB88-vdW is close kin to rev-vdW-DF2, and RPBE has no dispersion, which can give a molecule a false barrier to landing. The model has only the film's own surface and buries free carbon only where a quantity says so, so it can miss the decomposition that ends a real window. It assumes that by-products never return, so that an uphill cycle can run, that a dose of Si or B limits itself, and that just one layer of a compound film can react in a cycle, and mixes freely. It also assumes that H and a co-reactant's own species don't crowd the precursor's, though in DFT's layers they do. Many windows rest on that, so a note gives rev-vdW-DF2's value with shared crowding where it differs. Each cycle has its own list of steps, whose choice can change a carbon-bearing precursor's growth hundreds of times, and decide whether there is any. A full layer can jam, since a step's products need their whole size in it, which can give a false lack of growth. Growth can be very sensitive to those sizes: making one residue 7% smaller cut one cycle's a hundredfold, and giving fragments that differ only in H their own sizes, in place of one, moved some onsets by over 200 K, in several functionals alike. Growth counts as the film's where it's near its composition, the precursor doesn't go on depositing with its residues, and no one foreign solid stays favoured, with over one atom a nm² of its foreign elements on the face, through all the doses (in unlimited growth, the precursor's) of the last cycle, or of most of the last ones where they swing. One usually is after some dose, so a real film may be impure. Growth doesn't count as self-limited where a longer dose of the precursor, or of a co-reactant with Al or Zn, was found to raise the deposit steeply, to several layers. All four functionals put every checked deposition from a halide, a carbonyl or RuO4 too far uphill, by about half of its enthalpy's mean size, so a lack of growth, or etching, may be false even where they agree. This model missed our pass mark against published processes (70% of each outcome right, and temperatures within 50 K, better than guessing their median and 75% in order). So did an earlier version, whose cases guided its changes. It ran at its own doses, on flat faces, and is fitted to no case, but wasn't built blind to any. Growth counted, self-limited or not, at any temperature that the paper tried, unless one foreign solid stayed favoured. The figures are rev-vdW-DF2's. Its new cases are too few for a pass. Of 6 processes that grew the metal, it grew it in 3, but all of those are just old cases with one more dose. In 6 that grew an oxide or a nitride, it grew no metal, but nothing else either. For 7 precursors, its temperatures of decomposition were a mean 219 K from the published ones (42% of the absolute temperature; +162 K with its sign), or 120 K (23%; +40 K) if their carbon can become graphite, against 85 K for guessing their median. Many of the published ones are only upper bounds, and one is disputed. On the old cases, which are no test of the changes, it grew the metal in 19 of the 24 that did (RPBE in 4, and rev-vdW-DF2 in 2 if every adsorbate crowds every other), and wrongly in 3 of the 11 that didn't. It was off by 78 K (16%; +58 K) in 18 lowest reported temperatures of growth, against 47 K for guessing, and by 267 K (50%; +255 K) in 8 of decomposition, or 126 K (24%; +37 K) with graphite, against 86 K. Temperatures outside 50 to 650 °C count as those ends, and without graphite 9 of the 15 precursors didn't decompose below 650 °C. Most of the processes that grew the metal burn the ligands of Ru, Rh or Ir, and none confirms the model's growth from a chloride, or of a silicide or an aluminide. The model also missed our pass mark on published processes for Co, Cu, Ni, Pt, W and four nitrides, with no silicide or aluminide among them. They were listed beforehand, but the model was then changed after runs on closely related cycles, and a few weren't calculated. In rev-vdW-DF2 it grew the metal in 13 of 15 that did (7 if every adsorbate crowds every other, and 4 in RPBE), though two of those were only a Cu precursor's own decomposition. The count stayed at 13 until more of nitrogen's steps were added, which made it 14, but that came after these results had been seen, so the gain is no test. It grew the metal in just 2 of 12 more that had been set aside as poorer tests. It grew a conducting nitride in 2 of 10 that did, and only from 450 °C. Of 28 that gave an oxide, another nitride or nothing, it wrongly grew the conductor in 11 (4 with that crowding), and nothing in 14. With O₂ or O₃ as the only co-reactant, all 12 processes of Co, Cu, Ni and W really gave oxides, but it gave the metal in 7. It was off by a mean 122 K (23% of the absolute temperature; +89 K with its sign) in 11 lowest reported temperatures of growth, most of all on the nitrides, against 79 K for guessing their median. In 11 temperatures of decomposition, many only bounds and none on Cu or Ni, it was off by 264 K (51%; +264 K), or 135 K (26%; +84 K) with graphite, against 66 K. Those figures count as 650 °C the 2 that didn't grow below that, and the 7 that didn't decompose (1 with graphite)."], "members": [{"member": "NiAl(100)", "note": "The precursor's carbon has no sink in the model's main runs, so any that stays shuts the face, and limits the growth by assumption. A lack of deposition by the precursor alone, or a window's upper end, is therefore no sign that it's stable. In the other limit, if its carbon can also become graphite with no barrier, which may be too easy, the precursor alone still stops up to 650 °C in rev-vdW-DF2. Other residues, or fragments that don't reach bare C, can still shut the face, so that is no sign of stability either.", "rev-vdW-DF2": 0.0, "r²SCAN+rVV10": 0.0, "optB88-vdW": 0.0, "RPBE": 0.0}, {"member": "NiAl(110)", "note": "The precursor's carbon has no sink in the model's main runs, so any that stays shuts the face, and limits the growth by assumption. A lack of deposition by the precursor alone, or a window's upper end, is therefore no sign that it's stable. In the other limit, if its carbon can also become graphite with no barrier, which may be too easy, the precursor alone first goes on depositing at 500 °C in rev-vdW-DF2. Only bare C atoms and chains become graphite, so any other fragments can jam the face, and delay that by over 100 K.", "rev-vdW-DF2": 0.0, "r²SCAN+rVV10": 0.0, "optB88-vdW": 0.0, "RPBE": 0.0}, {"member": "Ni₂Al₃(10-11)", "note": "As the precursor lands, a ligand already lets go of much of its hold on the metal, so its binding includes that, and its first barriers aren't those of the whole molecule. Whether a search finds such a form is partly chance, and can make similar precursors' binding differ by over 2 eV. The precursor's carbon has no sink in the model's main runs, so any that stays shuts the face, and limits the growth by assumption. A lack of deposition by the precursor alone, or a window's upper end, is therefore no sign that it's stable. In the other limit, if its carbon can also become graphite with no barrier, which may be too easy, the precursor alone still stops up to 650 °C in rev-vdW-DF2. Other residues, or fragments that don't reach bare C, can still shut the face, so that is no sign of stability either. In rev-vdW-DF2 at 100 to 200 °C a dose converts or removes nearly all of the main solid in the one layer within reach, so with a deeper reach it might go on. Near or below the simulated amounts of C*, DFT's layers rebuild the face or react, so their saturation is unsure, and a real face may go on reacting.", "rev-vdW-DF2": 0.0, "r²SCAN+rVV10": 0.0, "optB88-vdW": 0.0, "RPBE": 0.0}], "agreement": {"margin": 25.0, "all methods but RPBE": {"on_each_member's_sign": {"agree": 0, "disagree": 0, "too_close_to_tell": 3}, "on_each_pair's_order": {"agree": 0, "disagree": 0, "too_close_to_tell": 3}}, "all methods": {"on_each_member's_sign": {"agree": 0, "disagree": 0, "too_close_to_tell": 3}, "on_each_pair's_order": {"agree": 0, "disagree": 0, "too_close_to_tell": 3}}, "r²SCAN+rVV10 against rev-vdW-DF2": {"on_each_member's_sign": {"agree": 0, "disagree": 0, "too_close_to_tell": 3}, "on_each_pair's_order": {"agree": 0, "disagree": 0, "too_close_to_tell": 3}, "mean_difference": 0.0, "mean_absolute_difference_as_percent_of_the_mean_size": null, "mean_absolute_difference_in_changes_between_members_as_percent_of_their_mean_size": null}, "optB88-vdW against rev-vdW-DF2": {"on_each_member's_sign": {"agree": 0, "disagree": 0, "too_close_to_tell": 3}, "on_each_pair's_order": {"agree": 0, "disagree": 0, "too_close_to_tell": 3}, "mean_difference": 0.0, "mean_absolute_difference_as_percent_of_the_mean_size": null, "mean_absolute_difference_in_changes_between_members_as_percent_of_their_mean_size": null}, "RPBE against rev-vdW-DF2": {"on_each_member's_sign": {"agree": 0, "disagree": 0, "too_close_to_tell": 3}, "on_each_pair's_order": {"agree": 0, "disagree": 0, "too_close_to_tell": 3}, "mean_difference": 0.0, "mean_absolute_difference_as_percent_of_the_mean_size": null, "mean_absolute_difference_in_changes_between_members_as_percent_of_their_mean_size": null}}}]}